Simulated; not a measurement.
{"formula": "Cs3AgSi4", "space_group": "Pmmn", "property": "Bader charges", "method": {"name": "r²SCAN, with Bader's analysis of the density", "program": "our DFT code", "known_error": "In our tests on over 100 crystals, our DFT code's and VASP's mean charges of an element differed by 0.01 e in the median, and by about 0.3 e at most, in perchlorates, where our DFT code's match a calculation with all the electrons."}, "notes": ["A Bader charge is not an oxidation state: in a salt it's usually smaller, and in an alloy it also counts how the atoms share the space.", "Our own script averages the atoms' charges, and gives any maximum of the density on a bond between two like atoms of a non-metal or metalloid to those atoms.", "The remaining notes are on the crystal's structure and ground state.", "In an intermetallic compound, boride, carbide or silicide of a transition metal, the gap in r²SCAN can be too wide as well as too narrow."], "structure": {"origin_choice": 2, "cell": {"a": 7.22, "b": 12.993, "c": 6.095}, "sites": [["Cs", "2a", 0.25, 0.25, 0.0684], ["Cs", "4e", 0.25, 0.0188, 0.6529], ["Ag", "2b", 0.25, 0.75, 0.7999], ["Si", "4e", 0.25, 0.6521, 0.1688], ["Si", "4f", 0.5756, 0.25, 0.5718]], "relaxed_in": "r²SCAN", "starting_structure": "a guess, made by putting other elements into another crystal's structure, and relaxing or resizing it with learned potentials"}, "values": {"mean_charges_e": {"Cs": 0.74, "Ag": -0.35, "Si": -0.47}, "mean_basin_volumes_Å3": {"Cs": 41.6, "Ag": 26.8, "Si": 33.2}}, "ground_state": {"method": "r²SCAN", "program": "our DFT code", "energy_above_hull_meV_per_atom": 0, "magnetic_order": "none"}, "run_times": {"this_property": ["Our DFT code, r²SCAN single point with Bader charges (16 atoms, 90 k-points): 20 s on 4 vCPUs (AMD EPYC)."]}}